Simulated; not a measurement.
{"series": "Light impurities in NbO-type WN, at N vacancies", "what_changes": "the guest", "about": "These values are gathered from the members' own records, and the series may have further members that aren't given here. A pair of members is compared in the methods that have both. The methods disagree on it if two put it in opposite orders, each by more than any stated margin, and it's otherwise too close to tell if one is within that margin. Signs are counted likewise. A percentage is null where the mean size is within the margin. Agreement between methods doesn't show that they're right.", "quantities": [{"quantity": "the static solution energy from the guest's element, with the removed atom going to its own pure element, in eV", "methods_and_checks": ["Calculated in VASP, in an ideal crystal, at r²SCAN's structures, which began from learned potentials' searches. The other methods are single points. We found no sound measurement for this sort of guest and host, so these values are unchecked."], "members": [{"member": "H", "note": "The guest's element is taken as H₂ gas.", "r²SCAN": 2.05, "r²SCAN+rVV10": 2.21, "PBEsol": 2.13, "RPBE": 1.65}, {"member": "He", "note": "The guest's element is taken as He gas. The guest is hardly bound, or repelled, at the places tried near that vacancy, and one further off may bind it more.", "r²SCAN": 4.53, "r²SCAN+rVV10": 4.67, "PBEsol": 4.57, "RPBE": 4.1}, {"member": "B", "note": "The guest's element is taken as α-rhombohedral B. The guest is hardly bound, or repelled, at the places tried near that vacancy, and one further off may bind it more.", "r²SCAN": 2.82, "r²SCAN+rVV10": 3.02, "PBEsol": 3.01, "RPBE": 2.26}, {"member": "C", "note": "The guest's element is taken as diamond, which is not its standard state.", "r²SCAN": 2.14, "r²SCAN+rVV10": 2.29, "PBEsol": 2.38, "RPBE": 1.59}, {"member": "O", "note": "The guest's element is taken as O₂ gas. This crystal has empty places, and in the lowest interstitial at least one of its atoms has left its own site, which may take a high barrier. By the quicker settings, the guest in the undisturbed crystal lies about 1.5 eV higher, and would have a higher solution energy, a stronger binding to vacancies and perhaps a lower barrier, by up to that much. Its own record lists a doubt.", "r²SCAN": -2.19, "r²SCAN+rVV10": -2.16, "PBEsol": -2.01, "RPBE": -2.05}, {"member": "F", "note": "The guest's element is taken as F₂ gas. This crystal has empty places, and in the lowest interstitial at least one of its atoms has left its own site, which may take a high barrier. By the quicker settings, the guest in the undisturbed crystal lies about 2.6 eV higher, and would have a higher solution energy, a stronger binding to vacancies and perhaps a lower barrier, by up to that much. Its own record lists a doubt.", "r²SCAN": -1.41, "r²SCAN+rVV10": -1.31, "PBEsol": -0.92, "RPBE": -1.22}, {"member": "S", "note": "The guest's element is taken as S₂ gas, which is not its standard state. This crystal has empty places, and in the lowest interstitial at least one of its atoms has left its own site, which may take a high barrier. By the quicker settings, the guest in the undisturbed crystal lies about 0.4 eV higher, and would have a higher solution energy, a stronger binding to vacancies and perhaps a lower barrier, by up to that much. Its own record lists a doubt.", "r²SCAN": 1.95, "r²SCAN+rVV10": 1.93, "PBEsol": 1.76, "RPBE": 1.72}, {"member": "Cl", "note": "The guest's element is taken as Cl₂ gas. This crystal has empty places, and in the lowest interstitial at least one of its atoms has left its own site, which may take a high barrier. The values assume that such an atom stays near, though it may go off altogether and leave the guest with a vacancy. By the quicker settings, the guest in the undisturbed crystal lies about 5.0 eV higher, and would have a higher solution energy, a stronger binding to vacancies and perhaps a lower barrier, by up to that much. Its own record lists a doubt.", "r²SCAN": 2.96, "r²SCAN+rVV10": 2.95, "PBEsol": 2.94, "RPBE": 2.89}, {"member": "Ar", "note": "The guest's element is taken as Ar gas. This crystal has empty places, and in the lowest interstitial at least one of its atoms has left its own site, which may take a high barrier. By the quicker settings, the guest in the undisturbed crystal lies about 2.8 eV higher, and would have a higher solution energy, a stronger binding to vacancies and perhaps a lower barrier, by up to that much. Its own record lists a doubt.", "r²SCAN": 8.65, "r²SCAN+rVV10": 8.67, "PBEsol": 8.49, "RPBE": 8.51}, {"member": "Br", "note": "The guest's element is taken as Br₂ gas, which is not its standard state. This crystal has empty places, and in the lowest interstitial at least one of its atoms has left its own site, which may take a high barrier. The values assume that such an atom stays near, though it may go off altogether and leave the guest with a vacancy. By the quicker settings, the guest in the undisturbed crystal lies about 4.9 eV higher, and would have a higher solution energy, a stronger binding to vacancies and perhaps a lower barrier, by up to that much. Its own record lists a doubt.", "r²SCAN": 5.4, "r²SCAN+rVV10": 5.38, "PBEsol": 5.24, "RPBE": 5.18}, {"member": "I", "note": "The guest's element is taken as I₂ gas, which is not its standard state. This crystal has empty places, and in the lowest interstitial at least one of its atoms has left its own site, which may take a high barrier. The values assume that such an atom stays near, though it may go off altogether and leave the guest with a vacancy. By the quicker settings, the guest in the undisturbed crystal lies about 3.4 eV higher, and would have a higher solution energy, a stronger binding to vacancies and perhaps a lower barrier, by up to that much. That vacancy isn't a plain one: with the guest a host atom leaves its site. Its own record lists a doubt.", "r²SCAN": 9.1, "r²SCAN+rVV10": 8.96, "PBEsol": 8.26, "RPBE": 8.42}], "agreement": {"margin": 0.03, "all methods": {"on_each_member's_sign": {"agree": 11, "disagree": 0}, "on_each_pair's_order": {"agree": 50, "disagree": 5}}, "r²SCAN+rVV10 against r²SCAN": {"on_each_member's_sign": {"agree": 11, "disagree": 0}, "on_each_pair's_order": {"agree": 54, "disagree": 1}, "mean_difference": 0.0555, "mean_absolute_difference_as_percent_of_the_mean_size": 2.3, "mean_absolute_difference_in_changes_between_members_as_percent_of_their_mean_size": 2.9}, "PBEsol against r²SCAN": {"on_each_member's_sign": {"agree": 11, "disagree": 0}, "on_each_pair's_order": {"agree": 53, "disagree": 2}, "mean_difference": -0.0136, "mean_absolute_difference_as_percent_of_the_mean_size": 6.0, "mean_absolute_difference_in_changes_between_members_as_percent_of_their_mean_size": 9.0}, "RPBE against r²SCAN": {"on_each_member's_sign": {"agree": 11, "disagree": 0}, "on_each_pair's_order": {"agree": 51, "disagree": 4}, "mean_difference": -0.268, "mean_absolute_difference_as_percent_of_the_mean_size": 8.4, "mean_absolute_difference_in_changes_between_members_as_percent_of_their_mean_size": 8.3}}}, {"quantity": "the static binding energy of an interstitial guest to the vacancy, positive where they attract, in eV", "methods_and_checks": ["Calculated in VASP, in an ideal crystal, at r²SCAN's structures, which began from learned potentials' searches. The other methods are single points. We found no sound measurement for this sort of guest and host, so these values are unchecked."], "members": [{"member": "H", "r²SCAN": 1.14, "r²SCAN+rVV10": 1.13, "PBEsol": 0.94, "RPBE": 1.04}, {"member": "He", "note": "The guest is hardly bound, or repelled, at the places tried near that vacancy, and one further off may bind it more.", "r²SCAN": 0.05, "r²SCAN+rVV10": 0.04, "PBEsol": 0.03, "RPBE": 0.08}, {"member": "B", "note": "The guest is hardly bound, or repelled, at the places tried near that vacancy, and one further off may bind it more.", "r²SCAN": -0.04, "r²SCAN+rVV10": -0.04, "PBEsol": 0.0, "RPBE": -0.01}, {"member": "C", "r²SCAN": 1.09, "r²SCAN+rVV10": 1.13, "PBEsol": 1.04, "RPBE": 1.11}, {"member": "O", "note": "This crystal has empty places, and in the lowest interstitial at least one of its atoms has left its own site, which may take a high barrier. By the quicker settings, the guest in the undisturbed crystal lies about 1.5 eV higher, and would have a higher solution energy, a stronger binding to vacancies and perhaps a lower barrier, by up to that much. Its own record lists a doubt.", "r²SCAN": 3.1, "r²SCAN+rVV10": 3.16, "PBEsol": 3.31, "RPBE": 3.19}, {"member": "F", "note": "This crystal has empty places, and in the lowest interstitial at least one of its atoms has left its own site, which may take a high barrier. By the quicker settings, the guest in the undisturbed crystal lies about 2.6 eV higher, and would have a higher solution energy, a stronger binding to vacancies and perhaps a lower barrier, by up to that much. Its own record lists a doubt.", "r²SCAN": 3.27, "r²SCAN+rVV10": 3.32, "PBEsol": 3.43, "RPBE": 3.32}, {"member": "S", "note": "This crystal has empty places, and in the lowest interstitial at least one of its atoms has left its own site, which may take a high barrier. By the quicker settings, the guest in the undisturbed crystal lies about 0.4 eV higher, and would have a higher solution energy, a stronger binding to vacancies and perhaps a lower barrier, by up to that much. Its own record lists a doubt.", "r²SCAN": 3.32, "r²SCAN+rVV10": 3.37, "PBEsol": 3.49, "RPBE": 3.38}, {"member": "Cl", "note": "This crystal has empty places, and in the lowest interstitial at least one of its atoms has left its own site, which may take a high barrier. The values assume that such an atom stays near, though it may go off altogether and leave the guest with a vacancy. By the quicker settings, the guest in the undisturbed crystal lies about 5.0 eV higher, and would have a higher solution energy, a stronger binding to vacancies and perhaps a lower barrier, by up to that much. Its own record lists a doubt.", "r²SCAN": 3.1, "r²SCAN+rVV10": 3.15, "PBEsol": 3.26, "RPBE": 3.16}, {"member": "Ar", "note": "This crystal has empty places, and in the lowest interstitial at least one of its atoms has left its own site, which may take a high barrier. By the quicker settings, the guest in the undisturbed crystal lies about 2.8 eV higher, and would have a higher solution energy, a stronger binding to vacancies and perhaps a lower barrier, by up to that much. Its own record lists a doubt.", "r²SCAN": 3.58, "r²SCAN+rVV10": 3.62, "PBEsol": 3.63, "RPBE": 3.56}, {"member": "Br", "note": "This crystal has empty places, and in the lowest interstitial at least one of its atoms has left its own site, which may take a high barrier. The values assume that such an atom stays near, though it may go off altogether and leave the guest with a vacancy. By the quicker settings, the guest in the undisturbed crystal lies about 4.9 eV higher, and would have a higher solution energy, a stronger binding to vacancies and perhaps a lower barrier, by up to that much. Its own record lists a doubt.", "r²SCAN": 2.85, "r²SCAN+rVV10": 2.85, "PBEsol": 2.73, "RPBE": 2.73}, {"member": "I", "note": "This crystal has empty places, and in the lowest interstitial at least one of its atoms has left its own site, which may take a high barrier. The values assume that such an atom stays near, though it may go off altogether and leave the guest with a vacancy. By the quicker settings, the guest in the undisturbed crystal lies about 3.4 eV higher, and would have a higher solution energy, a stronger binding to vacancies and perhaps a lower barrier, by up to that much. That vacancy isn't a plain one: with the guest a host atom leaves its site. Its own record lists a doubt.", "r²SCAN+rVV10": 2.01, "PBEsol": 2.17, "RPBE": 2.05}]}]}